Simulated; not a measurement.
{"series": "Local modes of Zr_Hf–H_i in monoclinic HfO₂, by charge", "what_changes": "the charge", "about": "These values are gathered from the members' own records, and the series may have further members that aren't given here. A pair of members is compared in the methods that have both. The methods disagree on it if two put it in opposite orders, each by more than any stated margin, and it's otherwise too close to tell if one is within that margin. Signs are counted likewise. A percentage is null where the mean size is within the margin. Agreement between methods doesn't show that they're right.", "quantities": [{"quantity": "the harmonic wavenumber of the highest local vibrational mode of the defect's light atoms and their neighbours, in cm⁻¹", "methods_and_checks": ["Plane-wave PAW DFT in VASP, by finite displacements, in cells of 64 to 224 sites. Each method relaxes the defect itself, on one fixed lattice. A mode counts as local only outside the host's phonon bands, so a defect with none may still vibrate faster than one whose mode lies in a gap between them. Another method's value is for the mode that is highest in r²SCAN, though it may not be that method's own highest. It's r²SCAN's value times their ratio, which may be from a smaller cell or fewer k-points. A small v is a vacancy. For modes of H, r²SCAN passed a check against 43 measured lines, mostly stretches, in Si, Ge, III–V and II–VI compounds and oxides. Taking the anharmonic fundamental where one is given, it was 3.3% off on average and 12% at worst, and its changes between defects in one host were 15% off, with the right sign in all 61 that were over 3%. Ten of those stretches have only a harmonic value, which was 5% too high on average. With the same anharmonic shifts, HSE06 was about 4% off (mostly too high), PBEsol 6% (mostly too low) and RPBE 3%."], "members": [{"member": "-1", "note": "In r²SCAN it lies 85% above the host's phonon bands. The light atom with the largest share is H (98%), which is nearest to Hf at 1.98 Å and Zr at 1.98 Å.", "r²SCAN": 1516.0, "HSE06": 1494.0, "RPBE": 1512.0}, {"member": "+1", "note": "In r²SCAN it lies 325% above the host's phonon bands. The light atom with the largest share is H (94%), which is nearest to O at 0.98 Å and Hf at 2.36 Å.", "r²SCAN": 3488.0, "HSE06": 3554.0, "PBEsol": 3251.0, "RPBE": 3420.0}], "agreement": {"margin": 10.0, "all methods": {"on_each_member's_sign": {"agree": 2, "disagree": 0}, "on_each_pair's_order": {"agree": 1, "disagree": 0}}, "HSE06 against r²SCAN": {"on_each_member's_sign": {"agree": 2, "disagree": 0}, "on_each_pair's_order": {"agree": 1, "disagree": 0}, "mean_difference": 22.0, "mean_absolute_difference_as_percent_of_the_mean_size": 1.8, "mean_absolute_difference_in_changes_between_members_as_percent_of_their_mean_size": 4.5}, "RPBE against r²SCAN": {"on_each_member's_sign": {"agree": 2, "disagree": 0}, "on_each_pair's_order": {"agree": 1, "disagree": 0}, "mean_difference": -36.0, "mean_absolute_difference_as_percent_of_the_mean_size": 1.4, "mean_absolute_difference_in_changes_between_members_as_percent_of_their_mean_size": 3.2}}}]}